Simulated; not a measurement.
{"property": "local vibrational modes of a defect", "host": "monoclinic ZrO₂", "formula": "ZrO2", "defect": "an interstitial H paired with an interstitial O", "symbol": "H_i–O_i", "charge": "-1", "space_group_of_the_host": "P2_1/c", "series": ["Local modes of an interstitial H paired with another defect, in monoclinic ZrO₂", "Local modes of H_i–O_i in monoclinic ZrO₂, by charge", "Local modes of H_i–O_i(-1) across hosts"], "method": "Every value is calculated by DFT, and not measured, in the plane-wave PAW program VASP 6.6.1, and is in the meta-GGA r²SCAN unless it's under another method's name. The cell has 72 sites, on the lattice of r²SCAN in our DFT code, with one mean-value k-point, a cutoff of 500 eV and the PAW files H_GW, O_GW_new and Zr_sv_GW. Its charge has a uniform background, and its forces no correction for that. Each run began with a rough one in PBEsol, from neutral atoms, whose mismatch in charge can set off a BRMIX warning there. The form and spin that it starts from were the lowest at this charge in HSE06, in a search of many sites, shapes and spins in our DFT code, on an earlier build, in which this charge is stable for some Fermi levels. That leaves out states whose carrier spreads into the host's bands. Such a search misses a lower form in about 4% of cases. r²SCAN relaxed that start, and moved each light atom (H#2 and O#1) by ±0.02 Å along three axes. The other force constants began as the perfect supercell's in r²SCAN, with guessed springs for new bonds. Those that a local mode needs were then calculated, by further moves along it, until at least 95% of it lay along calculated moves. That analysis is by our own code. To compare methods, the screened hybrid HSE06 and the GGAs PBEsol and RPBE were each set to relax the defect in that cell, and to move it there along the highest of those modes, up to three (only the highest of a degenerate set), allowing for a small change in their shape. All keep that one lattice. Each method's own would change its values. A stretch's anharmonic levels solve Schrödinger's equation on r²SCAN's curve along that mode alone. That leaves out its coupling to bends, rotation and the neighbours' own motion, which matters most for H between two atoms or in a strong hydrogen bond. There is no dispersion term, spin–orbit coupling, temperature or zero-point expansion of the lattice.", "lab_check": "For modes of H, r²SCAN passed a check against 43 measured lines, mostly stretches, in Si, Ge, III–V and II–VI compounds and oxides. Taking the anharmonic fundamental where one is given, it was 3.3% off on average and 12% at worst, and its changes between defects in one host were 15% off, with the right sign in all 61 that were over 3%. Ten of those stretches have only a harmonic value, which was 5% too high on average. With the same anharmonic shifts, HSE06 was about 4% off (mostly too high), PBEsol 6% (mostly too low) and RPBE 3%. For modes of heavier atoms, r²SCAN passed a check against 45 measured lines in semiconductors, with none in an oxide. It found no mode for one. Its harmonic values of the rest were 2.0% off on average and 9% at worst, and its changes between defects in one host were 8% off, with the right sign in 269 of the 270 that were over 3%. HSE06 was about 2% off, and PBEsol and RPBE 3 to 4% too low. Over both H and heavier atoms, 45 isotope shifts were 4.6% off. Most of the measured lines were read in abstracts, reviews and tables, and no mode in a gap of the host's bands was among them.", "known_error": "In 95 defects in oxides, nitrides and other crystals with wide gaps, a cell of about twice this size changed local modes by 0.5% on average and 2.6% at most, but for one that relaxed otherwise. A 2×2×2 k-mesh changed those of about 120 defects by 0.2% on average and 3% at most. Harder PAW files at 950 eV changed 115 defects' modes by 0.5% on average and 7% at most. Moving every atom changed three defects' by at most 0.2%. A mode near a band's edge can count as local in one cell and not in another, and one can be missed if it's weakly localised, above all in a gap, or if it lies mostly on a displaced neighbour. Under 1,000 cm⁻¹ HSE06's values, which come from its forces, are now and then rough. ", "definitions": "A local mode here lies outside the perfect crystal's phonon bands (over 1% above their top, or in a gap and 2.5% clear of them), and has at least 30% of its kinetic energy on the light atoms and their neighbours. The defect's other atoms may have modes of their own, which are given apart, and only where they were calculated and lie over 2% above the bands. The point group is that of the atoms within about 3 Å of the defect, to 0.05 Å. Modes that it makes degenerate are given as one, at their mean, since the cell's shape and its k-points can split them, and can lower the point group too. Wavenumbers are harmonic unless they're called anharmonic, and are for each element's commonest isotope. Whether a mode shows in infrared absorption or Raman scattering isn't calculated. A light atom's force constants and own wavenumbers are with every other atom held, along its three principal axes, and aren't lines of a spectrum. Its quartiles are those of the wavenumbers among which its kinetic energy along that axis is shared once all atoms move. Inside the host's bands these are rough, since they rest mostly on the perfect crystal's force constants, and are no sharp lines. A small v is a vacancy.", "structure_in_r²SCAN": {"shape": "One O lies between the sites, with 1 H at 0.96 Å, 3 Zr at 2.19 to 2.42 Å and 6 O at 2.32 to 2.64 Å. One H lies between the sites, with 1 O at 0.96 Å. Those two atoms are 0.96 Å apart.", "point_group": "C1", "atoms_Å": {"O#1": "0.000 0.000 0.000", "H#2": "0.351 0.683 0.584", "O#3": "-1.131 2.160 0.481", "O#4": "1.880 1.596 -0.582", "Zr#5": "1.078 0.040 -1.909", "Zr#6": "0.605 -2.059 0.623", "O#7": "-0.800 -1.113 1.873", "O#8": "0.075 -1.771 -1.502", "Zr#9": "-2.108 0.404 1.128", "Zr#10": "0.682 3.166 0.684", "O#11": "2.351 -1.038 -0.327", "O#12": "-0.613 1.183 -2.276", "O#13": "1.308 1.588 2.020"}, "largest_force_left_eV/Å": 0.005}, "electrons_in_r²SCAN": {"net_spin_μB": 0, "least_gap_within_one_spin_at_the_k_point_eV": 4.01, "energies_of_other_net_spins_above_it_unrelaxed_eV": {"2 μB": 4.17}}, "top_of_the_host's_phonon_bands_in_r²SCAN": "806 cm⁻¹, from the force constants of a perfect cell of 144 sites. Those lack the long-range field of the longest longitudinal optical waves, which may lie higher, or in a gap. Without that field a gap among the optical bands can also close, and a mode in it then isn't listed.", "local_modes": [{"r²SCAN_wavenumber_cm⁻¹": 3651, "degeneracy": 1, "lies": "353% above the host's phonon bands", "motion": "It mainly stretches O#1–H#2.", "shares_of_its_kinetic_energy": {"H#2": 0.94, "O#1": 0.06}, "moves_for_a_longest_of_1": {"O#1": "-0.02 -0.04 -0.04", "H#2": "0.36 0.73 0.58"}, "changes_of_bonds_with_those_moves": {"O#1–H#2": 1.06, "H#2–Zr#10": -0.79, "H#2–Zr#9": 0.31}, "isotopes_in_r²SCAN": [{"change": "D in place of H at H#2", "wavenumber_cm⁻¹": 2656, "shift_cm⁻¹": -994.9, "ratio_of_H's_to_D's": 1.375}, {"change": "¹⁸O in place of ¹⁶O at O#1", "wavenumber_cm⁻¹": 3639, "shift_cm⁻¹": -11.6}], "anharmonic_in_r²SCAN": {"fundamental_cm⁻¹": 3449, "change_from_the_harmonic_%": -5.5, "first_overtone_cm⁻¹": 6680, "fundamental_with_D_cm⁻¹": 2550, "ratio_of_H's_to_D's": 1.352, "change_in_O#1–H#2_in_Å_and_energy_in_eV": ["-0.251 2.997", "-0.126 0.509", "0.000 0.000", "0.126 0.272", "0.251 0.818", "0.377 1.394", "0.502 1.896"], "notes": ["Of the terms that are left out, the neighbours' giving way to its mean pull would by itself lower it by roughly 2%."]}, "by_method_cm⁻¹": {"r²SCAN": 3651, "HSE06": 3736, "PBEsol": 3450, "RPBE": 3547}, "methods'_range_as_%_of_their_mean": 8.0}, {"r²SCAN_wavenumber_cm⁻¹": 998, "degeneracy": 1, "lies": "24% above the host's phonon bands", "motion": "H#2 moves across its bond to O#1: a bend, or wag.", "shares_of_its_kinetic_energy": {"H#2": 0.94, "O#1": 0.03}, "moves_for_a_longest_of_1": {"H#2": "0.85 -0.01 -0.52"}, "changes_of_bonds_with_those_moves": {"H#2–Zr#9": 0.94}, "isotopes_in_r²SCAN": [{"change": "D in place of H at H#2", "no_value": "It then mixes with other modes, or no longer counts as local."}, {"change": "¹⁸O in place of ¹⁶O at O#1", "wavenumber_cm⁻¹": 996, "shift_cm⁻¹": -1.7}], "by_method_cm⁻¹": {"r²SCAN": 998, "HSE06": 1008, "PBEsol": 961, "RPBE": 967}, "methods'_range_as_%_of_their_mean": 4.8}, {"r²SCAN_wavenumber_cm⁻¹": 838, "degeneracy": 1, "lies": "4% above the host's phonon bands, but so near them that the longest longitudinal optical waves, which the cell lacks, may reach it", "motion": "H#2 moves across its bond to O#1: a bend, or wag.", "shares_of_its_kinetic_energy": {"H#2": 0.79, "O#1": 0.1}, "moves_for_a_longest_of_1": {"O#1": "-0.02 0.02 -0.08", "H#2": "0.38 -0.71 0.59"}, "changes_of_bonds_with_those_moves": {"H#2–Zr#10": 0.64, "H#2–Zr#9": 0.17}, "isotopes_in_r²SCAN": [{"change": "D in place of H at H#2", "no_value": "It then mixes with other modes, or no longer counts as local."}, {"change": "¹⁸O in place of ¹⁶O at O#1", "wavenumber_cm⁻¹": 833, "shift_cm⁻¹": -4.4}], "by_method_cm⁻¹": {"r²SCAN": 838, "HSE06": 866, "PBEsol": 825, "RPBE": 818}, "methods'_range_as_%_of_their_mean": 5.6}], "light_atoms_in_r²SCAN": [{"atom": "H#2", "neighbours_Å": {"O#1": 0.964, "Zr#10": 2.507, "Zr#9": 2.534}, "nearest_N_O_or_F_that_it_faces": "O#13, at 1.95 Å from it and 2.88 Å from O#1, with an angle of 162° at the H", "principal_axes": [{"axis": "-0.36 -0.73 -0.58", "force_constant_eV/Å²": 46.6, "own_wavenumber_cm⁻¹": 3547, "quartiles_cm⁻¹": [3650, 3650, 3650]}, {"axis": "-0.86 0.02 0.51", "force_constant_eV/Å²": 3.55, "own_wavenumber_cm⁻¹": 978, "quartiles_cm⁻¹": [1000, 1000, 1000]}, {"axis": "0.35 -0.68 0.64", "force_constant_eV/Å²": 2.3, "own_wavenumber_cm⁻¹": 788, "quartiles_cm⁻¹": [840, 840, 840]}], "harmonic_zero_point_energy_saved_by_D_meV": 94}, {"atom": "O#1", "neighbours_Å": {"H#2": 0.964, "Zr#5": 2.193, "Zr#6": 2.235, "O#7": 2.321, "O#8": 2.324, "Zr#9": 2.425, "O#3": 2.486, "O#4": 2.534, "O#11": 2.591, "O#12": 2.637}, "principal_axes": [{"axis": "0.30 0.74 0.61", "force_constant_eV/Å²": 55.3, "own_wavenumber_cm⁻¹": 969, "quartiles_cm⁻¹": [210, 440, 590]}, {"axis": "0.36 0.50 -0.79", "force_constant_eV/Å²": 18.6, "own_wavenumber_cm⁻¹": 563, "quartiles_cm⁻¹": [380, 600, 610]}, {"axis": "0.88 -0.45 0.12", "force_constant_eV/Å²": 10.3, "own_wavenumber_cm⁻¹": 419, "quartiles_cm⁻¹": [250, 330, 490]}]}], "bonds_by_method_Å": {"H#2···O#13": {"r²SCAN": 1.949, "HSE06": 1.956, "PBEsol": 1.929, "RPBE": 1.948}, "O#1–H#2": {"r²SCAN": 0.964, "HSE06": 0.961, "PBEsol": 0.982, "RPBE": 0.972}}, "host_crystal": {"primitive_cell_Å": ["5.1534 0.0000 -0.0098", "0.0000 5.2249 0.0000", "-0.8617 0.0000 5.2606"], "supercell_matrices": {"72 sites": [[-1, 1, 1], [-1, -1, 1], [1, 0, 2]]}}, "run_times": ["r²SCAN relaxation, force constants and local modes, in VASP, in the small cell (74 atoms): 2,223 s on 16 vCPUs (Intel Xeon).", "HSE06 relaxation and displacements, in VASP, in the small cell (74 atoms): 4,614 s on 32 vCPUs (AMD EPYC).", "PBEsol relaxation and displacements, in VASP, in the small cell (74 atoms): 629 s on 16 vCPUs (Intel Xeon).", "RPBE relaxation and displacements, in VASP, in the small cell (74 atoms): 499 s on 16 vCPUs (Intel Xeon).", "r²SCAN single point at another spin, in VASP, in the small cell (74 atoms): 237 s on 16 vCPUs (Intel Xeon)."]}